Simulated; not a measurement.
{"series": "Reactions with H2O2 in the gas: protolysis, by its H–OOH, at a precursor's hfac", "what_changes": "the precursor, which may be a fragment of one or the product of its earlier exchanges, and may never have been made", "about": "These values are gathered from the members' own records, and the series may have further members that aren't given here. A pair of members is compared in the methods that have both. The methods disagree on it if two put it in opposite orders, each by more than any stated margin, and it's otherwise too close to tell if one is within that margin. Signs are counted likewise. A percentage is null where the mean size is within the margin. Agreement between methods doesn't show that they're right.", "quantities": [{"quantity": "the reaction's enthalpy at 298 K, in kJ/mol", "methods_and_checks": ["Single points in def2-TZVPD in PySCF, on ωB97X-D3(BJ) structures (or in a few cases ωB97X-V's) that the learned potential OrbMol-v2 proposed, with harmonic thermal terms. Each is one reaction of free molecules in the gas, which was listed by rule, and the pair may react faster in another way. Against measurements on small molecules, ωB97M-V missed three of our five marks. Its reaction enthalpies are off by 7 kJ/mol on average (8%) in 27 cases with no transition metal, which passed, and by 20 (24%) in 14 with one, which missed. Its 16 rates of abstraction are off threefold on average, which passed. Its 12 other rates are off twentyfold, and their changes between like cases by 106%, which missed. The worst are its only two of transition metals: Ti(NMe2)4 with NH3 is ten million times too slow, for no known reason, and Fe(CO)4 with H2, which changes spin, 20,000 times too fast. Its 20 activation energies are off by 7 kJ/mol (42%), which missed. In that order CCSD(T), which lacks that Ti case, is off by 6%, 16%, elevenfold, eightfold and 21%. Four more cases have no calculated rate. Nearly all the rates are of silanes and germanes, and none is of Mo, W, Ru, Rh or Ir, nor of an exchange between centres, a silylation, an addition to an oxo or a transfer of O."], "members": [{"member": "Cu(hfac)(vtms) + H2O2 → Cu(vtms)(OOH) + Hhfac (vtms is vinyltrimethylsilane, SiC5H12) (hfac is hexafluoroacetylacetonate, C5HO2F6)", "ωB97M-V": 121.5, "PW6B95-D3(BJ)": 120.6, "PBE0-D3(BJ)": 121.6, "r²SCAN-D4": 120.7}, {"member": "Rh(hfac)(CO)2 + H2O2 → Rh(OOH)(CO)2 + Hhfac (hfac is hexafluoroacetylacetonate, C5HO2F6)", "note": "Its own record has doubts.", "ωB97M-V": 103.1, "PW6B95-D3(BJ)": 98.6, "PBE0-D3(BJ)": 96.6, "r²SCAN-D4": 86.7}], "agreement": {"margin": 4.0, "all methods": {"on_each_member's_sign": {"agree": 2, "disagree": 0}, "on_each_pair's_order": {"agree": 1, "disagree": 0}}, "PW6B95-D3(BJ) against ωB97M-V": {"on_each_member's_sign": {"agree": 2, "disagree": 0}, "on_each_pair's_order": {"agree": 1, "disagree": 0}, "mean_difference": -2.7, "mean_absolute_difference_as_percent_of_the_mean_size": 2.4, "mean_absolute_difference_in_changes_between_members_as_percent_of_their_mean_size": 19.6}, "PBE0-D3(BJ) against ωB97M-V": {"on_each_member's_sign": {"agree": 2, "disagree": 0}, "on_each_pair's_order": {"agree": 1, "disagree": 0}, "mean_difference": -3.2, "mean_absolute_difference_as_percent_of_the_mean_size": 2.9, "mean_absolute_difference_in_changes_between_members_as_percent_of_their_mean_size": 35.9}, "r²SCAN-D4 against ωB97M-V": {"on_each_member's_sign": {"agree": 2, "disagree": 0}, "on_each_pair's_order": {"agree": 1, "disagree": 0}, "mean_difference": -8.6, "mean_absolute_difference_as_percent_of_the_mean_size": 7.7, "mean_absolute_difference_in_changes_between_members_as_percent_of_their_mean_size": 84.8}}}]}